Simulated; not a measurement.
{"material": "P6₃/mmc Pt₂Si₃(0001) on Fm-3m HgF₂(111)", "family": "metals on semiconductors and insulators", "design": {"substrate": "HgF2", "film": "Pt2Si3", "fit": 1}, "method": "One abrupt interface between two stoichiometric slabs in vacuum, at 0 K, with the film strained to the substrate. Indices are on the axes of each space group's standard setting. Each crystal was relaxed beforehand in r²SCAN+rVV10 in VASP. The learned potential PET-MAD ranked its faces and endings, and with D3 chose the arrangement, and but for magnetic metals and some other magnets set the film's thinning and inner displacements and each slab's far face, which DFT holds as they are. r²SCAN+rVV10 in our DFT code (PAW, 480 eV, dipole correction) relaxed up to 6 Å on each side of the interface, and the same atoms of each slab alone, for up to three pairs of endings. The values are those of the pair with the highest work of separation less the cost of its two cuts, which is the potential's less what the bare slabs gain in DFT. Band edges are those of the unstrained bulk crystals in HSE06, plus any spin–orbit shift from r²SCAN in VASP, lined up by the atoms' potentials in each slab's middle, and followed to the interface along any field there.", "check_against_measurements": {"summary": "The barriers were compared with published measurements on 249 pairs, whatever face was measured and with a pair's two barriers related by its measured gap, and were 0.45 eV off for electrons and 0.53 for holes (root mean square), with the largest misses on wide gaps. Their differences between two substrates under one metal beat predicting none, though for electrons only narrowly without the gaps of over 5 eV, but those between two metals on one substrate didn't: they were 0.44 eV off against 0.38, though 70% of those measured at 0.2 eV or more had the right sign. The works were compared with those of 62 pairs, mostly from liquid drops on ceramics or glass and then raised by 28% (the median by which the solid metals' calculated surface energies exceed their liquids' measured surface tensions), and were 0.76 J/m² too high on average, most of all on nitrides, SiC and diamond, and their differences were worse than predicting none (1.04 against 0.54 J/m²). The dipole is unchecked. Where two metals' barriers were calculated to differ by 0.65 eV or more, the measured difference was typically a third of that, so a ranking of metals is the calculation's, and may not hold in real contacts. The 25 electron barriers that were calculated at 0.6 eV or less, with 1.5 eV or more for holes, were 0.5 eV too low on average. About a fifth of the library was added after this comparison: most of its magnets, ordered alloys and semimetals, every crystal of over 24 atoms, and those with Pr, Nd or a noble gas. Eleven electron barriers with those metals, seven of them Cr's, were then 0.77 eV off, or 0.43 without Cr on BN, which was 2.2 eV too low. Three more were stopped unfinished.", "properties": {"electron barrier": {"bar": "missed, with an error in a change of substrate of 0.63 eV, against a bar of 0.40 and 1.31 for predicting no change", "least_change_taken_as_resolved": "0.65 eV"}, "hole barrier": {"bar": "missed, with an error in a change of substrate of 0.80 eV, against a bar of 0.40 and 1.71 for predicting no change", "least_change_taken_as_resolved": "0.8 eV"}}, "failed": {"a barrier's change between two metals on one substrate": "an error of 0.44 eV, against a bar of 0.40 and 0.38 for predicting no change", "work of separation": "an error in a change of 1.04 J/m², against a bar of 0.45 and 0.54 for predicting no change"}}, "known_limit": "Against measurements of liquid metals on crystals with a gap, this method's works of separation did worse than predicting no change. They are those of ideal, clean faces, and can be many times the measured ones, above all on diamond, SiC and nitrides. Our DFT code often warns that a k-mesh, which is shifted off Γ, lacks the crystal's symmetry. For 107 bulk crystals with that warning, the HSE06 gaps were within 0.1 eV of VASP's. Its effect on the slabs is untested.", "warnings": ["Nothing tests how far the two crystals would react in time, or whether this interface could be grown. Other faces, endings or oxygen contents can give very different values."], "caution": "Some of these results are doubtful; see the notes after them.", "substrate": {"formula": "HgF2", "space_group": "Fm-3m", "lattice_lengths_A": [5.54, 5.54, 5.54], "face": "(111)", "cells_in_the_ending": 1, "outer_planes_before_relaxing": "F, Hg at 0.8 Å, F at 1.6 Å", "on_the_relaxed_bare_face": "each element's outermost atom lies at a depth of 0.0 Å for F and 0.8 Å for Hg", "hse06_gap_eV": 2.48, "r2scan_rvv10_gap_without_spin_orbit_coupling_eV": 1.44, "spin_orbit_coupling_included": true, "bare_ionisation_energy_eV": 8.75, "bare_electron_affinity_eV": 6.26}, "film": {"formula": "Pt2Si3", "space_group": "P6_3/mmc", "lattice_lengths_A": [3.903, 3.903, 12.003], "face": "(0001)", "cells_in_the_ending": 1, "outer_planes_before_relaxing": "Si, Pt at 0.9 Å, Si at 2.2 Å", "on_the_relaxed_bare_face": "each element's outermost atom lies at a depth of 0.0 Å for Si and 0.7 Å for Pt", "note": "The lattice lengths are the unstrained crystal's, and the bare levels the strained film's.", "bare_work_function_eV": 4.38}, "fit": "1 cell of Pt₂Si₃(0001) on 1 of HgF₂(111), with [1-210] along [10-1], in 13.3 Å² and 31 atoms; the film is strained by +0.4% and +0.4% in the plane and −0.1% along its normal", "values": {"electron_barrier_eV": -0.38, "hole_barrier_eV": 2.86, "work_of_separation_J_per_m2": 2.33, "shortest_distance_across_A": 1.65, "interface_dipole_eV": -1.5}, "standard_errors": {"work_of_separation_J_per_m2": 0.04, "electron_barrier_eV": 0.38, "hole_barrier_eV": 0.38, "interface_dipole_eV": 0.39}, "definitions": {"electron_barrier_eV": "The substrate's conduction edge less the Fermi level.", "hole_barrier_eV": "The Fermi level less the substrate's valence edge.", "work_of_separation_J_per_m2": "The energy to part the interface into two relaxed slabs, with the film still strained.", "shortest_distance_across_A": "The shortest distance between an atom of the substrate and one of the film.", "interface_dipole_eV": "How far joining raises the film's levels against the substrate's, from where a common vacuum level puts them.", "standard_errors": "Rough allowances for tied endings, a field in a slab, charge in r²SCAN's bands or a semimetal's gap on the k-mesh. They aren't statistical, and leave out the method's own error."}, "search": ["the learned potential PET-MAD, with D3's dispersion, relaxed 48 placings of 3 pairs of endings, and has a work of separation of 2.11 J/m² for this one", "HgF₂ ends, before relaxing and in one cell of its face, in F, Hg at 0.8 Å, F at 1.6 Å", "Pt₂Si₃ ends, before relaxing and in one cell of its face, in Si, Pt at 0.9 Å, Si at 2.2 Å"], "other_endings": ["in the same DFT with Pt₂Si₃ ending in Si, Pt at 1.4 Å, Si at 2.2 Å, which ranks 0.15 J/m² behind: electron barrier −0.37 eV, hole barrier 2.85 eV, dipole −1.68 eV and work of separation 2.26 J/m², with a bare work function of 4.22 eV for Pt₂Si₃ and Si–F nearest across (its joined cell's furthest atom, of F, moved 1.01 Å; less sure, for charge in r²SCAN's own bands and a negative barrier)", "in the same DFT with Pt₂Si₃ ending in Pt, Si at 0.9 Å, Si at 2.4 Å, which ranks 1.06 J/m² behind: electron barrier −0.19 eV, hole barrier 2.68 eV, dipole −1.69 eV and work of separation 1.34 J/m², with a bare work function of 4.39 eV for Pt₂Si₃ and Pt–F nearest across (its joined cell's furthest atom, of F, moved 0.21 Å; less sure, for charge in r²SCAN's own bands and a negative barrier)", "another pair of endings ties with the first, in this ranking or in the potential's alone, so its values could have come first"], "bonding": "shortest distance across 1.65 Å (Si–F, the film's atom first); contacts within 1.17 times their covalent radii and 0.7 Å of both atoms' shortest: Si–F 7.5 per nm² at 1.65 Å", "structure": {"cell_A": [[3.917, 0.0, 0.0], [-1.959, 3.393, 0.0], [0.0, 0.0, 48.0]], "symbols": "F Hg F F Hg F F Hg F F Hg F F Hg F F Hg F F Hg F Si Pt Si Pt Si Si Pt Si Pt Si", "substrate_atoms": 21, "positions_from_the_learned_potential_A": [[-0.0, 2.27, 7.18], [-0.0, 0.01, 7.94], [1.96, 1.14, 8.74], [3.91, 0.0, 10.38], [1.96, 1.13, 11.15], [-0.0, 2.26, 11.95], [1.96, 1.13, 13.55], [0.0, 2.26, 14.35], [0.0, 0.0, 15.15], [0.0, 2.26, 16.75], [0.0, 0.0, 17.55], [1.96, 1.13, 18.35], [0.0, 0.0, 19.95], [1.96, 1.13, 20.75], [0.0, 2.26, 21.55], [1.95, 1.12, 23.24], [-0.01, 2.26, 23.92], [1.95, 3.39, 24.82], [-0.01, 2.23, 26.81], [1.95, 3.36, 27.22], [1.94, 1.1, 28.94], [-0.03, 2.42, 40.82], [1.93, 1.29, 40.16], [-0.02, 0.15, 38.92], [1.94, 1.26, 37.44], [-0.01, 2.39, 36.59], [1.94, 1.29, 35.03], [-0.02, 2.43, 34.2], [1.94, 3.39, 32.7], [-0.01, 2.2, 31.5], [1.94, 1.09, 30.61]], "relaxed_positions_A": [[-0.0, 2.27, 7.18], [-0.0, 0.01, 7.94], [1.96, 1.14, 8.74], [3.91, 0.0, 10.38], [1.96, 1.13, 11.15], [0.0, 2.26, 11.95], [1.96, 1.13, 13.55], [0.0, 2.26, 14.35], [0.0, 0.0, 15.15], [0.0, 2.26, 16.75], [0.0, 0.0, 17.55], [1.96, 1.13, 18.35], [0.0, 0.0, 19.95], [1.96, 1.13, 20.75], [0.0, 2.26, 21.55], [1.95, 1.13, 23.21], [-0.01, 2.26, 23.92], [1.95, 3.39, 24.78], [-0.01, 2.26, 26.76], [1.95, 3.39, 27.15], [1.94, 1.16, 28.92], [-0.0, 2.33, 40.85], [1.95, 1.2, 40.19], [-0.0, 0.06, 38.96], [1.97, 1.17, 37.48], [0.01, 2.3, 36.62], [1.93, 1.19, 35.07], [-0.03, 2.33, 34.23], [1.94, 3.43, 32.8], [-0.02, 2.29, 31.52], [1.94, 1.16, 30.57]], "largest_force_eV_per_A": 0.058}, "notes_on_the_results": {"warnings": ["The Fermi level has reached r²SCAN's own conduction band, whose carriers hold it back, so the barriers are less sure. The edges are read just behind the relaxed atoms.", "A negative barrier's size isn't reliable, since the edges were corrected after the charge had settled, and the k-mesh misses the band's extremum. It means that there is little or no barrier, and that the other is about the gap."]}, "run_times": ["structure search with the learned potential PET-MAD and D3 (31 atoms): 174 s on 16 vCPUs (AMD EPYC).", "r²SCAN+rVV10 potentials and edges of a bulk crystal in our DFT code (3 atoms): 5 s on 16 vCPUs (AMD EPYC).", "HSE06 band edges of a bulk crystal in our DFT code (3 atoms): 7 s on 16 vCPUs (AMD EPYC).", "r²SCAN+rVV10 relaxation of a slab in our DFT code, 7 runs (10 to 31 atoms): 32 to 246 s each on 16 vCPUs (Intel Xeon).", "r²SCAN+rVV10 single point of a slab in our DFT code, 7 runs (10 to 31 atoms): 11 to 84 s each on 16 vCPUs (Intel Xeon)."]}